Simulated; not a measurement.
{"material": "amorphous Si₅₇Al₄₃ oxynitride with 33% N", "family": "silicate, aluminate and oxynitride glasses", "design": {"Al": 43, "Mg": 0, "Sr": 0, "La": 0, "Y": 0, "Sc": 0, "Ta": 0, "Ti": 0, "nitrogen": 33}, "nominal_atomic_percent": {"Si": 22.51, "Al": 16.98, "O": 40.54, "N": 19.97}, "method": "One small cell of this glass, which a learned potential quenched from the melt. r²SCAN in the DFT code relaxed the atoms without spin, in a cell whose volume the potential had set, and HSE06 was run on the result. A gap lies between a cell's highest filled and lowest empty levels at Γ, so tail and defect states count. The formation energy is from the elements' crystals and O₂ and N₂ molecules, with no correction. The quench is many orders of magnitude faster than any real melt's, and the glass has no hydrogen or pores, so a deposited film may be denser or lighter. This composition may crystallise, unmix or lose nitrogen when it is really melted.", "check_against_measurements": "None of these values has been checked against measurements.", "atoms_in_the_cell": {"Al": 14, "N": 16, "O": 33, "Si": 18}, "shows_crystalline_order": false, "formation_energy_ev_per_atom": -2.322, "r2scan_gap_ev": 2.916, "hse06_gap_ev": 3.822, "relaxation": {"converged": true, "steps": 6, "energy_change_ev": -0.119, "largest_force_left_ev_per_angstrom": 0.028}, "structure_from_the_learned_potential": {"cubic_cell_side_angstrom": 9.931, "positions_angstrom": {"Al": [[6.571, 3.633, 1.872], [1.369, 5.591, 9.772], [1.49, 8.947, 5.101], [4.507, 9.562, 4.384], [3.979, 5.868, 9.289], [6.406, 1.182, 9.681], [6.453, 7.306, 5.935], [7.71, 2.323, 6.735], [5.895, 3.89, 4.932], [7.016, 1.18, 3.741], [0.32, 6.798, 2.739], [9.527, 8.219, 0.547], [1.841, 6.316, 6.677], [6.483, 7.842, 8.768]], "N": [[0.117, 5.69, 6.452], [2.386, 6.569, 8.504], [0.161, 0.237, 5.32], [6.781, 3.848, 6.489], [9.468, 2.837, 6.571], [0.215, 2.541, 1.152], [8.887, 0.074, 0.274], [6.75, 1.369, 7.955], [0.765, 4.196, 8.754], [2.812, 9.098, 3.929], [7.387, 0.703, 5.558], [5.042, 4.458, 8.847], [8.145, 4.801, 8.586], [9.903, 6.313, 0.862], [8.209, 7.828, 5.528], [4.574, 0.616, 5.977]], "O": [[3.614, 6.045, 3.186], [6.194, 8.731, 7.205], [7.437, 5.012, 1.271], [0.795, 7.382, 4.486], [7.925, 7.337, 9.722], [5.914, 9.387, 9.871], [4.879, 1.885, 0.072], [8.901, 9.527, 7.547], [7.351, 2.221, 0.923], [3.25, 6.01, 5.768], [6.741, 3.01, 3.579], [2.126, 1.88, 5.765], [5.008, 7.88, 4.924], [2.274, 3.758, 2.594], [0.843, 1.392, 8.657], [2.931, 5.494, 0.797], [3.411, 9.193, 8.729], [1.984, 1.032, 2.21], [6.314, 6.403, 7.52], [0.466, 2.568, 3.931], [8.476, 0.917, 2.812], [4.894, 4.09, 1.939], [1.839, 8.225, 6.706], [4.934, 7.292, 9.657], [0.814, 8.721, 9.1], [0.877, 8.422, 1.996], [3.7, 2.513, 7.616], [4.293, 3.21, 5.063], [9.055, 5.91, 3.68], [5.753, 5.677, 4.803], [5.64, 0.276, 3.259], [2.686, 2.97, 9.885], [3.44, 8.902, 1.344]], "Si": [[8.67, 9.479, 5.901], [3.476, 4.744, 2.185], [8.801, 1.425, 1.333], [9.757, 0.163, 8.767], [8.352, 5.694, 0.159], [9.544, 4.354, 7.484], [1.271, 2.472, 2.535], [4.147, 2.956, 9.084], [3.709, 2.089, 6.064], [6.065, 0.403, 6.758], [9.348, 6.586, 5.144], [0.529, 1.931, 5.45], [4.379, 8.838, 0.071], [2.268, 9.372, 2.397], [4.279, 6.402, 4.619], [1.099, 2.753, 9.564], [2.185, 8.244, 8.297], [6.509, 4.75, 7.87]]}}, "structure_relaxed_by_dft": {"cubic_cell_side_angstrom": 9.931, "positions_angstrom": {"Al": [[6.578, 3.633, 1.901], [1.376, 5.608, 9.766], [1.494, 8.971, 5.1], [4.516, 9.553, 4.394], [4.007, 5.853, 9.29], [6.393, 1.194, 9.686], [6.449, 7.309, 5.943], [7.724, 2.316, 6.728], [5.893, 3.876, 4.927], [7.018, 1.16, 3.737], [0.301, 6.812, 2.755], [9.541, 8.219, 0.528], [1.845, 6.3, 6.668], [6.473, 7.836, 8.767]], "N": [[0.113, 5.702, 6.457], [2.401, 6.569, 8.5], [0.155, 0.239, 5.292], [6.781, 3.843, 6.48], [9.479, 2.842, 6.576], [0.204, 2.547, 1.144], [8.904, 0.077, 0.278], [6.737, 1.395, 7.968], [0.779, 4.212, 8.745], [2.818, 9.115, 3.929], [7.38, 0.718, 5.566], [5.05, 4.431, 8.861], [8.141, 4.779, 8.584], [9.901, 6.317, 0.858], [8.204, 7.83, 5.522], [4.59, 0.614, 5.973]], "O": [[3.586, 6.024, 3.201], [6.212, 8.73, 7.21], [7.43, 5.022, 1.282], [0.788, 7.398, 4.49], [7.923, 7.327, 9.72], [5.917, 9.386, 9.866], [4.841, 1.838, 0.077], [8.922, 9.544, 7.527], [7.342, 2.216, 0.924], [3.259, 5.99, 5.775], [6.751, 2.991, 3.584], [2.134, 1.858, 5.738], [4.998, 7.861, 4.939], [2.264, 3.759, 2.6], [0.83, 1.418, 8.655], [2.936, 5.487, 0.797], [3.425, 9.199, 8.717], [1.97, 1.049, 2.237], [6.293, 6.39, 7.529], [0.449, 2.589, 3.938], [8.486, 0.897, 2.809], [4.897, 4.09, 1.958], [1.875, 8.236, 6.697], [4.922, 7.303, 9.677], [0.817, 8.722, 9.084], [0.867, 8.433, 2.008], [3.708, 2.524, 7.598], [4.298, 3.194, 5.042], [9.054, 5.909, 3.693], [5.752, 5.657, 4.785], [5.655, 0.236, 3.266], [2.687, 2.981, 9.889], [3.42, 8.94, 1.332]], "Si": [[8.654, 9.491, 5.877], [3.48, 4.733, 2.192], [8.792, 1.426, 1.341], [9.754, 0.178, 8.756], [8.342, 5.679, 0.156], [9.543, 4.359, 7.48], [1.246, 2.485, 2.542], [4.142, 2.929, 9.078], [3.711, 2.079, 6.051], [6.066, 0.416, 6.773], [9.358, 6.602, 5.148], [0.537, 1.934, 5.45], [4.379, 8.858, 0.076], [2.263, 9.402, 2.406], [4.287, 6.378, 4.624], [1.109, 2.768, 9.561], [2.201, 8.249, 8.286], [6.5, 4.729, 7.864]]}}, "run_times": ["a learned potential's quench at 7 K/ps in LAMMPS, 4 melts to a run, 4 runs (400 atoms): 4,611 to 5,415 s each on 4 vCPUs (AMD EPYC).", "a learned potential's quench of 6 small cells in LAMMPS (81 atoms): 359 s on 4 vCPUs (AMD EPYC).", "r²SCAN relaxation, 6 runs (81 atoms): 28 to 59 s each on 16 vCPUs (AMD EPYC, Intel Xeon).", "r²SCAN single point, 6 runs (81 atoms): 6 to 12 s each on 16 vCPUs (AMD EPYC, Intel Xeon).", "HSE06 single point, 6 runs (81 atoms): 13 to 23 s each on 16 vCPUs (AMD EPYC, Intel Xeon)."]}